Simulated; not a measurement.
{"material": "P6₃/mmc Pt₂B(0001) on Fm-3m NiO(100)", "family": "metals on semiconductors and insulators", "design": {"substrate": "NiO", "film": "Pt2B", "fit": 1}, "method": "One abrupt interface between two stoichiometric slabs in vacuum, at 0 K, with the film strained to the substrate. Indices are on the axes of each space group's standard setting. Each crystal was relaxed beforehand in r²SCAN+rVV10 in VASP. The learned potential PET-MAD ranked its faces and endings, and with D3 chose the arrangement, and but for magnetic metals and some other magnets set the film's thinning and inner displacements and each slab's far face, which DFT holds as they are. r²SCAN+rVV10 in our DFT code (PAW, 480 eV, dipole correction) relaxed up to 6 Å on each side of the interface, and the same atoms of each slab alone, for up to three pairs of endings. The values are those of the pair with the highest work of separation less the cost of its two cuts, which is the potential's less what the bare slabs gain in DFT. Band edges are those of the unstrained bulk crystals in HSE06, plus any spin–orbit shift from r²SCAN in VASP, lined up by the atoms' potentials in each slab's middle, and followed to the interface along any field there.", "check_against_measurements": {"summary": "The barriers were compared with published measurements on 249 pairs, whatever face was measured and with a pair's two barriers related by its measured gap, and were 0.45 eV off for electrons and 0.53 for holes (root mean square), with the largest misses on wide gaps. Their differences between two substrates under one metal beat predicting none, though for electrons only narrowly without the gaps of over 5 eV, but those between two metals on one substrate didn't: they were 0.44 eV off against 0.38, though 70% of those measured at 0.2 eV or more had the right sign. The works were compared with those of 62 pairs, mostly from liquid drops on ceramics or glass and then raised by 28% (the median by which the solid metals' calculated surface energies exceed their liquids' measured surface tensions), and were 0.76 J/m² too high on average, most of all on nitrides, SiC and diamond, and their differences were worse than predicting none (1.04 against 0.54 J/m²). The dipole is unchecked. Where two metals' barriers were calculated to differ by 0.65 eV or more, the measured difference was typically a third of that, so a ranking of metals is the calculation's, and may not hold in real contacts. The 25 electron barriers that were calculated at 0.6 eV or less, with 1.5 eV or more for holes, were 0.5 eV too low on average. About a fifth of the library was added after this comparison: most of its magnets, ordered alloys and semimetals, every crystal of over 24 atoms, and those with Pr, Nd or a noble gas. Eleven electron barriers with those metals, seven of them Cr's, were then 0.77 eV off, or 0.43 without Cr on BN, which was 2.2 eV too low. Three more were stopped unfinished.", "properties": {"electron barrier": {"bar": "missed, with an error in a change of substrate of 0.63 eV, against a bar of 0.40 and 1.31 for predicting no change", "least_change_taken_as_resolved": "0.65 eV"}, "hole barrier": {"bar": "missed, with an error in a change of substrate of 0.80 eV, against a bar of 0.40 and 1.71 for predicting no change", "least_change_taken_as_resolved": "0.8 eV"}}, "failed": {"a barrier's change between two metals on one substrate": "an error of 0.44 eV, against a bar of 0.40 and 0.38 for predicting no change", "work of separation": "an error in a change of 1.04 J/m², against a bar of 0.45 and 0.54 for predicting no change"}}, "known_limit": "Against measurements of liquid metals on crystals with a gap, this method's works of separation did worse than predicting no change. They are those of ideal, clean faces, and can be many times the measured ones, above all on diamond, SiC and nitrides. Our DFT code often warns that a k-mesh, which is shifted off Γ, lacks the crystal's symmetry. For 107 bulk crystals with that warning, the HSE06 gaps were within 0.1 eV of VASP's. Its effect on the slabs is untested.", "warnings": ["HSE06 can miss a magnet's gap by over 1 eV. It makes those of iron(III)'s and chromium(III)'s oxides too wide, and those of manganese(II)'s compounds too narrow.", "Nothing tests how far the two crystals would react in time, or whether this interface could be grown. Other faces, endings or oxygen contents can give very different values."], "substrate": {"formula": "NiO", "space_group": "Fm-3m", "lattice_lengths_A": [4.149, 4.149, 4.149], "face": "(100)", "cells_in_the_ending": 1, "outer_planes_before_relaxing": "Ni₂O₂, Ni₂O₂ at 2.1 Å", "on_the_relaxed_bare_face": "each element's outermost atom lies at a depth of 0.0 Å for O and 0.0 Å for Ni", "space_group_note": "The group is that without the spins. The cell was relaxed in a magnetic order of lower symmetry.", "hse06_gap_eV": 4.63, "r2scan_rvv10_gap_without_spin_orbit_coupling_eV": 2.4, "spin_orbit_coupling_included": false, "bare_ionisation_energy_eV": 6.06, "bare_electron_affinity_eV": 1.43}, "film": {"formula": "Pt2B", "space_group": "P6_3/mmc", "lattice_lengths_A": [2.923, 2.923, 10.326], "face": "(0001)", "cells_in_the_ending": 1, "outer_planes_before_relaxing": "Pt, B at 1.4 Å, Pt at 2.8 Å", "on_the_relaxed_bare_face": "each element's outermost atom lies at a depth of 0.0 Å for Pt and 1.4 Å for B", "note": "The lattice lengths are the unstrained crystal's, and the bare levels the strained film's.", "bare_work_function_eV": 5.45}, "fit": "7 cells of Pt₂B(0001) on 3 of NiO(100), with [11-20] along [011], in 51.6 Å² and 171 atoms; the film is strained by +4.1% and −4.2% in the plane and +0.1% along its normal", "values": {"electron_barrier_eV": 2.83, "hole_barrier_eV": 1.8, "work_of_separation_J_per_m2": 1.7, "shortest_distance_across_A": 2.21, "interface_dipole_eV": 1.19}, "standard_errors": {}, "definitions": {"electron_barrier_eV": "The substrate's conduction edge less the Fermi level.", "hole_barrier_eV": "The Fermi level less the substrate's valence edge.", "work_of_separation_J_per_m2": "The energy to part the interface into two relaxed slabs, with the film still strained.", "shortest_distance_across_A": "The shortest distance between an atom of the substrate and one of the film.", "interface_dipole_eV": "How far joining raises the film's levels against the substrate's, from where a common vacuum level puts them."}, "search": ["the learned potential PET-MAD, with D3's dispersion, relaxed 32 placings, and has a work of separation of 1.25 J/m² for this one", "NiO ends, before relaxing and in one cell of its face, in Ni₂O₂, Ni₂O₂ at 2.1 Å", "Pt₂B ends, before relaxing and in one cell of its face, in Pt, B at 1.4 Å, Pt at 2.8 Å", "the potential has no spin, and was given Mg in place of Ni"], "other_endings": [], "bonding": "shortest distance across 2.21 Å (Pt–O, the film's atom first); contacts within 1.17 times their covalent radii and 0.7 Å of both atoms' shortest: Pt–O 1.9 per nm² at 2.21 Å, Pt–Ni 11.6 per nm² at 2.58–2.80 Å", "magnetism": ["bulk NiO is antiferromagnetic, with 1.6 µB on Ni, which came lowest from 3 collinear starts in VASP's r²SCAN before it was relaxed, by 170 meV for each magnetic atom; longer and non-collinear orders weren't tried, and the real crystal's may differ", "in our DFT code's spheres, which differ from VASP's, its magnetic atoms nearest the interface have 1.4 to 1.5 µB on Ni, against 1.6 µB on Ni at the bare face; inside the slab they have 1.6 µB on Ni", "NiO's cells are counted as magnetic ones, and its slab's moments needn't cancel", "with spins started as in the bulk, the joined cell has 0.2 µB, and its parts 0.0"], "moments_of_the_structures_atoms_bohr_magnetons": [1.56, 0.06, -1.56, -0.06, 1.58, -0.03, -1.58, 0.03, 1.56, 0.0, -1.57, 0.0, 1.57, -0.0, -1.57, 0.0, 1.57, -0.0, -1.57, -0.0, 1.57, 0.0, -1.57, -0.0, 1.57, 0.02, -1.56, 0.01, 1.55, 0.02, -1.54, -0.02, 1.5, -0.04, -1.46, 0.0, 1.56, 0.06, -1.56, -0.06, 1.58, -0.03, -1.58, 0.03, 1.56, -0.0, -1.56, -0.0, 1.57, -0.0, -1.57, 0.0, 1.57, 0.0, -1.57, 0.0, 1.57, 0.0, -1.57, 0.0, 1.56, -0.01, -1.56, 0.01, 1.53, 0.01, -1.54, -0.02, 1.45, -0.03, -1.47, 0.03, 1.56, 0.06, -1.56, -0.06, 1.58, -0.03, -1.58, 0.03, 1.56, -0.0, -1.57, 0.0, 1.57, -0.0, -1.57, 0.0, 1.57, -0.0, -1.57, 0.0, 1.57, -0.0, -1.57, 0.0, 1.57, -0.01, -1.56, 0.01, 1.55, 0.02, -1.54, -0.0, 1.45, -0.04, -1.42, 0.03, 0.0, 0.0, 0.0, -0.0, 0.0, 0.01, -0.01, 0.01, -0.0, 0.0, 0.0, -0.0, -0.0, -0.0, -0.0, 0.01, 0.01, -0.02, 0.0, -0.0, 0.0, 0.0, 0.0, 0.01, -0.03, 0.01, -0.02, -0.0, 0.0, -0.0, 0.0, -0.0, 0.0, 0.03, -0.0, 0.02, 0.0, -0.0, 0.0, 0.0, 0.0, -0.0, -0.02, 0.01, -0.02, -0.0, 0.0, -0.0, 0.0, -0.0, 0.0, 0.02, -0.01, 0.03, 0.0, -0.0, 0.0, 0.0, 0.0, -0.0, -0.01, 0.0, -0.02], "structure": {"cell_A": [[2.936, 0.0, 0.0], [0.0, 17.587, 0.0], [0.0, 0.0, 46.08]], "symbols": "Ni O Ni O Ni O Ni O Ni O Ni O Ni O Ni O Ni O Ni O Ni O Ni O Ni O Ni O Ni O Ni O Ni O Ni O Ni O Ni O Ni O Ni O Ni O Ni O Ni O Ni O Ni O Ni O Ni O Ni O Ni O Ni O Ni O Ni O Ni O Ni O Ni O Ni O Ni O Ni O Ni O Ni O Ni O Ni O Ni O Ni O Ni O Ni O Ni O Ni O Ni O Ni O Ni O Ni O Pt B Pt Pt B Pt Pt B Pt Pt B Pt Pt B Pt Pt B Pt Pt B Pt Pt B Pt Pt B Pt Pt B Pt Pt B Pt Pt B Pt Pt B Pt Pt B Pt Pt B Pt Pt B Pt Pt B Pt Pt B Pt Pt B Pt Pt B Pt Pt B Pt", "substrate_atoms": 108, "positions_from_the_learned_potential_A": [[2.93, 5.84, 6.67], [1.47, 1.44, 6.66], [2.93, 2.91, 6.68], [1.47, 4.37, 6.66], [1.47, 1.44, 8.77], [2.93, 2.91, 8.79], [1.47, 4.37, 8.77], [2.93, 5.84, 8.79], [2.94, 2.91, 10.87], [1.47, 4.37, 10.89], [2.94, 5.84, 10.87], [1.47, 1.44, 10.89], [1.47, 4.37, 12.98], [0.0, 5.84, 12.98], [1.47, 1.44, 12.98], [0.0, 2.91, 12.98], [0.0, 5.84, 15.06], [1.47, 1.45, 15.06], [0.0, 2.91, 15.06], [1.47, 4.38, 15.06], [1.47, 1.45, 17.13], [0.0, 2.92, 17.13], [1.47, 4.38, 17.13], [0.0, 5.85, 17.13], [0.0, 2.92, 19.26], [1.47, 4.38, 19.21], [0.0, 5.85, 19.26], [1.47, 1.45, 19.21], [1.47, 4.38, 21.36], [0.0, 5.84, 21.32], [1.47, 1.45, 21.36], [0.0, 2.92, 21.32], [0.0, 17.58, 23.51], [1.48, 1.45, 23.41], [0.01, 2.91, 23.5], [1.48, 4.38, 23.42], [2.93, 11.7, 6.67], [1.47, 7.3, 6.66], [2.93, 8.77, 6.68], [1.47, 10.24, 6.66], [1.47, 7.3, 8.77], [2.93, 8.77, 8.79], [1.47, 10.23, 8.77], [2.93, 11.7, 8.79], [2.94, 8.77, 10.87], [1.47, 10.23, 10.89], [2.94, 11.7, 10.87], [1.47, 7.3, 10.89], [1.47, 10.23, 12.98], [0.0, 11.7, 12.98], [1.47, 7.3, 12.98], [0.0, 8.77, 12.98], [0.0, 11.7, 15.06], [1.47, 7.31, 15.06], [0.0, 8.77, 15.06], [1.47, 10.24, 15.06], [1.47, 7.31, 17.13], [0.0, 8.78, 17.13], [1.47, 10.24, 17.13], [0.0, 11.71, 17.13], [0.0, 8.78, 19.26], [1.47, 10.24, 19.21], [0.0, 11.71, 19.26], [1.47, 7.31, 19.21], [1.47, 10.24, 21.37], [0.0, 11.71, 21.31], [1.47, 7.31, 21.36], [0.0, 8.78, 21.31], [0.01, 5.85, 23.5], [1.47, 7.31, 23.41], [0.01, 8.77, 23.51], [1.47, 10.24, 23.41], [2.93, 17.56, 6.67], [1.47, 13.17, 6.66], [2.93, 14.63, 6.68], [1.47, 16.1, 6.66], [1.47, 13.17, 8.77], [2.93, 14.63, 8.79], [1.47, 16.1, 8.77], [2.93, 17.56, 8.79], [2.94, 14.63, 10.87], [1.47, 16.1, 10.89], [2.94, 17.56, 10.87], [1.47, 13.17, 10.89], [1.47, 16.1, 12.98], [0.0, 17.56, 12.98], [1.47, 13.16, 12.98], [0.0, 14.63, 12.98], [0.0, 17.57, 15.06], [1.47, 13.17, 15.06], [0.0, 14.64, 15.06], [1.47, 16.1, 15.06], [1.47, 13.18, 17.13], [0.0, 14.64, 17.13], [1.47, 16.11, 17.13], [0.0, 17.57, 17.13], [0.0, 14.64, 19.26], [1.47, 16.11, 19.21], [0.0, 17.57, 19.26], [1.47, 13.18, 19.21], [1.47, 16.11, 21.36], [0.0, 17.57, 21.31], [1.47, 13.17, 21.37], [0.0, 14.64, 21.32], [2.92, 11.71, 23.51], [1.47, 13.18, 23.41], [0.01, 14.64, 23.5], [1.47, 16.11, 23.41], [2.89, 1.7, 39.42], [1.41, 2.54, 38.08], [2.86, 1.71, 36.63], [1.32, 2.55, 34.26], [2.79, 1.71, 32.87], [1.32, 2.55, 31.49], [2.85, 1.7, 29.11], [1.42, 2.55, 27.66], [2.9, 1.76, 26.31], [1.21, 16.77, 39.42], [2.67, 0.03, 38.08], [1.18, 16.79, 36.63], [2.57, 0.03, 34.26], [1.11, 16.79, 32.87], [2.57, 0.03, 31.49], [1.18, 16.77, 29.11], [2.68, 0.04, 27.67], [1.21, 16.82, 26.32], [2.47, 14.26, 39.42], [0.99, 15.1, 38.08], [2.44, 14.27, 36.63], [0.9, 15.11, 34.26], [2.37, 14.28, 32.87], [0.9, 15.11, 31.49], [2.41, 14.26, 29.15], [0.97, 15.12, 27.7], [2.48, 14.29, 26.37], [0.79, 11.75, 39.42], [2.25, 12.59, 38.08], [0.76, 11.76, 36.63], [2.15, 12.6, 34.26], [0.69, 11.76, 32.87], [2.15, 12.6, 31.49], [0.77, 11.77, 29.14], [2.25, 12.59, 27.69], [0.75, 11.73, 26.35], [2.05, 9.24, 39.42], [0.57, 10.08, 38.08], [2.02, 9.25, 36.63], [0.48, 10.08, 34.26], [1.95, 9.25, 32.87], [0.48, 10.08, 31.49], [2.0, 9.26, 29.14], [0.53, 10.08, 27.7], [2.02, 9.21, 26.35], [0.38, 6.72, 39.42], [1.83, 7.56, 38.08], [0.34, 6.74, 36.63], [1.74, 7.57, 34.26], [0.27, 6.74, 32.87], [1.74, 7.57, 31.49], [0.35, 6.75, 29.13], [1.82, 7.56, 27.7], [0.33, 6.71, 26.34], [1.63, 4.21, 39.42], [0.15, 5.05, 38.08], [1.6, 4.22, 36.63], [0.06, 5.06, 34.26], [1.53, 4.23, 32.87], [0.06, 5.06, 31.49], [1.59, 4.22, 29.09], [0.13, 5.05, 27.67], [1.61, 4.23, 26.27]], "relaxed_positions_A": [[2.93, 5.84, 6.67], [1.47, 1.44, 6.66], [2.93, 2.91, 6.68], [1.47, 4.37, 6.66], [1.47, 1.44, 8.77], [2.93, 2.91, 8.79], [1.47, 4.37, 8.77], [2.93, 5.84, 8.79], [2.94, 2.91, 10.87], [1.47, 4.37, 10.89], [2.94, 5.84, 10.87], [1.47, 1.44, 10.89], [1.47, 4.37, 12.98], [0.0, 5.84, 12.98], [1.47, 1.44, 12.98], [0.0, 2.91, 12.98], [0.0, 5.84, 15.06], [1.47, 1.45, 15.06], [0.0, 2.91, 15.06], [1.47, 4.38, 15.06], [1.47, 1.45, 17.13], [0.0, 2.92, 17.13], [1.47, 4.38, 17.13], [0.0, 5.85, 17.13], [0.0, 2.92, 19.24], [1.47, 4.38, 19.24], [0.0, 5.84, 19.24], [1.47, 1.46, 19.23], [1.48, 4.39, 21.35], [0.01, 5.81, 21.35], [1.47, 1.46, 21.3], [0.01, 2.96, 21.35], [-0.01, 17.59, 23.44], [1.47, 1.45, 23.28], [0.01, 2.85, 23.48], [1.5, 4.38, 23.61], [2.93, 11.7, 6.67], [1.47, 7.3, 6.66], [2.93, 8.77, 6.68], [1.47, 10.24, 6.66], [1.47, 7.3, 8.77], [2.93, 8.77, 8.79], [1.47, 10.23, 8.77], [2.93, 11.7, 8.79], [2.94, 8.77, 10.87], [1.47, 10.23, 10.89], [2.94, 11.7, 10.87], [1.47, 7.3, 10.89], [1.47, 10.23, 12.98], [0.0, 11.7, 12.98], [1.47, 7.3, 12.98], [0.0, 8.77, 12.98], [0.0, 11.7, 15.06], [1.47, 7.31, 15.06], [0.0, 8.77, 15.06], [1.47, 10.24, 15.06], [1.47, 7.31, 17.13], [0.0, 8.78, 17.13], [1.47, 10.24, 17.13], [0.0, 11.71, 17.13], [0.0, 8.78, 19.22], [1.47, 10.24, 19.21], [-0.0, 11.72, 19.22], [1.47, 7.3, 19.22], [1.47, 10.25, 21.3], [0.0, 11.72, 21.29], [1.47, 7.32, 21.3], [0.01, 8.78, 21.29], [0.02, 5.94, 23.47], [1.48, 7.35, 23.28], [0.0, 8.81, 23.43], [1.48, 10.27, 23.29], [2.93, 17.56, 6.67], [1.47, 13.17, 6.66], [2.93, 14.63, 6.68], [1.47, 16.1, 6.66], [1.47, 13.17, 8.77], [2.93, 14.63, 8.79], [1.47, 16.1, 8.77], [2.93, 17.56, 8.79], [2.94, 14.63, 10.87], [1.47, 16.1, 10.89], [2.94, 17.56, 10.87], [1.47, 13.17, 10.89], [1.47, 16.1, 12.98], [0.0, 17.56, 12.98], [1.47, 13.16, 12.98], [0.0, 14.63, 12.98], [0.0, 17.57, 15.06], [1.47, 13.17, 15.06], [0.0, 14.64, 15.06], [1.47, 16.1, 15.06], [1.47, 13.18, 17.13], [0.0, 14.64, 17.13], [1.47, 16.11, 17.13], [0.0, 17.57, 17.13], [-0.0, 14.65, 19.23], [1.47, 16.12, 19.22], [-0.0, 17.57, 19.23], [1.47, 13.18, 19.21], [1.46, 16.12, 21.33], [-0.0, 17.58, 21.32], [1.47, 13.19, 21.3], [-0.0, 14.67, 21.31], [2.95, 11.73, 23.43], [1.46, 13.19, 23.3], [-0.02, 14.61, 23.46], [1.45, 16.13, 23.39], [2.92, 1.64, 39.01], [1.44, 2.48, 37.67], [2.89, 1.65, 36.22], [1.35, 2.48, 33.85], [2.82, 1.65, 32.46], [1.35, 2.49, 31.08], [2.86, 1.67, 28.74], [1.41, 2.51, 27.34], [2.9, 1.8, 25.96], [1.25, 16.71, 39.01], [2.7, -0.04, 37.67], [1.21, 16.72, 36.22], [2.61, -0.03, 33.85], [1.14, 16.73, 32.46], [2.61, -0.03, 31.08], [1.24, 16.78, 28.65], [2.7, 0.03, 27.23], [1.19, 16.79, 25.84], [2.5, 14.2, 39.01], [1.02, 15.04, 37.67], [2.47, 14.21, 36.22], [0.93, 15.05, 33.85], [2.4, 14.22, 32.46], [0.93, 15.05, 31.08], [2.45, 14.26, 28.74], [1.01, 15.09, 27.34], [2.53, 14.32, 25.99], [0.83, 11.69, 39.01], [2.28, 12.53, 37.67], [0.79, 11.7, 36.22], [2.19, 12.53, 33.85], [0.72, 11.7, 32.46], [2.19, 12.54, 31.08], [0.78, 11.78, 28.72], [2.21, 12.59, 27.3], [0.67, 11.73, 25.95], [2.09, 9.18, 39.01], [0.6, 10.01, 37.67], [2.05, 9.19, 36.22], [0.51, 10.02, 33.85], [1.98, 9.19, 32.46], [0.51, 10.02, 31.08], [1.97, 9.29, 28.72], [0.51, 10.08, 27.31], [2.03, 9.21, 25.93], [0.41, 6.66, 39.01], [1.86, 7.5, 37.67], [0.37, 6.67, 36.22], [1.77, 7.51, 33.85], [0.3, 6.68, 32.46], [1.77, 7.51, 31.08], [0.33, 6.79, 28.73], [1.78, 7.58, 27.32], [0.28, 6.69, 25.96], [1.67, 4.15, 39.01], [0.18, 4.99, 37.67], [1.63, 4.16, 36.22], [0.09, 5.0, 33.85], [1.56, 4.17, 32.46], [0.09, 5.0, 31.08], [1.6, 4.23, 28.59], [0.12, 5.08, 27.3], [1.56, 4.26, 25.82]], "largest_force_eV_per_A": 0.051}, "run_times": ["structure search with the learned potential PET-MAD and D3 (171 atoms): 281 s on 16 vCPUs (AMD EPYC).", "r²SCAN+rVV10 potentials and edges of a bulk crystal in our DFT code (4 atoms): 7 s on 16 vCPUs (AMD EPYC).", "HSE06 band edges of a bulk crystal in our DFT code (4 atoms): 9 s on 16 vCPUs (AMD EPYC).", "r²SCAN+rVV10 relaxation of a slab in our DFT code, 5 runs (63 to 171 atoms): 121 to 4,062 s each on 16 vCPUs (AMD EPYC, Intel Xeon).", "r²SCAN+rVV10 single point of a slab in our DFT code (171 atoms): 692 s on 60 vCPUs (AMD EPYC).", "r²SCAN+rVV10 single point of a slab in our DFT code, 2 runs (63 to 108 atoms): 237 to 464 s each on 16 vCPUs (Intel Xeon)."]}